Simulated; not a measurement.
{"formula": "Sr2VN3", "space_group": "Cmce", "property": "band gap", "method": {"name": "HSE06, without phonons or spin–orbit coupling, but for the values that name the coupling", "program": "dft", "known_error": "In our tests on 150 semiconductors to which it gave 1 to 4 eV, HSE06 missed the measured gap by 0.3 eV on average, and was up to about 1 eV too narrow in ionic ones."}, "values": {"band_gap_eV": 2.48, "gap_type": "direct", "valence_top_at": "Γ", "conduction_bottom_at": "Γ", "least_direct_gap_eV": 2.48, "band_gap_with_spin_orbit_eV": 2.48}, "structure": {"cell": {"a": 5.702, "b": 11.004, "c": 12.299}, "sites": [["Sr", "8f", 0, 0.0532, 0.1456], ["Sr", "8f", 0, 0.1391, 0.5775], ["V", "8f", 0, 0.2475, 0.3363], ["N", "8e", 0.25, 0.2872, 0.25], ["N", "8f", 0, 0.0893, 0.3664], ["N", "8f", 0, 0.1605, 0.9536]], "relaxed_in": "r²SCAN", "starting_structure": "a guess, made by putting other elements into another crystal's structure, and relaxing or resizing it with learned potentials"}, "ground_state": {"method": "r²SCAN", "program": "dft", "energy_above_hull_meV_per_atom": 0, "band_gap_eV": 1.83, "magnetic_order": "none"}, "notes_on_the_results": {"notes": ["Spin–orbit coupling doesn't change the gap in r²SCAN on this structure, and so is taken not to change HSE06's."]}, "run_times": {"this_property": ["HSE06 single point with band energies (24 atoms, 24 k-points, bands at 5 k-points): 49 s on 16 vCPUs (AMD EPYC).", "r²SCAN+SOC single point with band energies (24 atoms, 24 k-points, with a search for the band edges over many further k-points): 45 s on 16 vCPUs (AMD EPYC).", "Together these used 25 vCPU-minutes.", "Of these, the runs added for a study of the band edges with spin–orbit coupling (methods run: r²SCAN+SOC) used 12 vCPU-minutes.", "A calculation may also rest on runs that weren't added for it."]}}